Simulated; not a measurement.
{"series": "Wet etching by HF₂⁻ with NH₄⁺, with 3 further water molecules: Si–SiH₃, with F or SiH₃ on the centre", "what_changes": "the number of SiH₃ groups on the centre", "about": "These values are gathered from the members' own records, and the series may have further members that aren't given here. A pair of members is compared in the methods that have both. The methods disagree on it if two put it in opposite orders, each by more than any stated margin, and it's otherwise too close to tell if one is within that margin. Signs are counted likewise. A percentage is null where the mean size is within the margin. Agreement between methods doesn't show that they're right.", "quantities": [{"quantity": "the free-energy barrier at 25 °C, in kJ/mol, as the largest rise from the separate reactants, their complex or an intermediate", "methods_and_checks": ["Each cluster is a free molecule, whose name gives the bond that breaks after a dash, or as atoms 1 and 2 of its SMILES, and one step's rate isn't a film's etch rate. The functionals' values are def2-TZVPD single points by PySCF 2.15.1, in SMD water unless another continuum is named, on B3LYP-D4's structures, which a learned potential proposed, and with B3LYP-D4's vibrations. Any CCSD(T) is Psi4 1.11's DLPNO, with MP2's correction to the basis limit and ωB97M-V's solvation. The separate reactants are the cluster alone, and the etchant with its waters, each at 1 mol/L but for water, which is pure. Every method's barrier is along the path whose top is the lowest found by ωB97M-V, though it may start from a minimum beside that path, and every method's highest free energy is on that same path, which needn't be the lowest by the other methods. These calculations missed their check against measurements. ωB97M-V's barriers are 13 kJ/mol (17%) off on average for molecules in water, and order 49 of 53 clearly different pairs rightly, but its differences are about as far off as the measured ones are large. Against films' etch rates it's 27 kJ/mol (30%) off for Si, Ge and their compounds, and 44 (54%) too low for metals' oxides. It orders only 24 of 35 clear pairs of films rightly, and wrongly makes nitride faster than silica in dilute HF, and Ge slower than Si in H₂O₂.", "The etchant's parts start together, and the cost of bringing them together from a dilute bath is left out."], "members": [{"member": "SiF₃–SiH₃", "note": "Associative. Its zero leaves out the coming together of HF₂⁻ and NH₄⁺ from a dilute bath, whose free energy is +11 kJ/mol by ωB97M-V at 1 mol/L, from three waters round each.", "ωB97M-V": 58.0, "PBE0-D3(BJ)": 66.2, "r²SCAN-D4": 52.8, "LC-ωPBE-D3(BJ)": 75.2, "CCSD(T)": 66.5, "ωB97M-V in C-PCM": 67.7}, {"member": "Si(SiH₃)F₂–SiH₃", "note": "Associative. Its zero leaves out the coming together of HF₂⁻ and NH₄⁺ from a dilute bath, whose free energy is +11 kJ/mol by ωB97M-V at 1 mol/L, from three waters round each. Its record lists a doubt.", "ωB97M-V": 62.5, "PBE0-D3(BJ)": 74.2, "r²SCAN-D4": 65.0, "LC-ωPBE-D3(BJ)": 85.4, "ωB97M-V in C-PCM": 69.3}, {"member": "Si(SiH₃)₂F–SiH₃", "note": "Associative. Its zero leaves out the coming together of HF₂⁻ and NH₄⁺ from a dilute bath, whose free energy is +11 kJ/mol by ωB97M-V at 1 mol/L, from three waters round each.", "ωB97M-V": 86.3, "PBE0-D3(BJ)": 94.1, "r²SCAN-D4": 82.2, "LC-ωPBE-D3(BJ)": 102.5, "ωB97M-V in C-PCM": 95.9}, {"member": "Si(SiH₃)₃–SiH₃", "note": "Direct. Its zero leaves out the coming together of HF₂⁻ and NH₄⁺ from a dilute bath, whose free energy is +11 kJ/mol by ωB97M-V at 1 mol/L, from three waters round each.", "ωB97M-V": 135.7, "PBE0-D3(BJ)": 145.7, "r²SCAN-D4": 143.4, "LC-ωPBE-D3(BJ)": 153.3, "ωB97M-V in C-PCM": 143.4}], "agreement": {"margin": 4.0, "all methods": {"on_each_member's_sign": {"agree": 4, "disagree": 0}, "on_each_pair's_order": {"agree": 5, "disagree": 0, "too_close_to_tell": 1}}, "PBE0-D3(BJ) against ωB97M-V": {"on_each_member's_sign": {"agree": 4, "disagree": 0}, "on_each_pair's_order": {"agree": 6, "disagree": 0}, "mean_difference": 9.43, "mean_absolute_difference_as_percent_of_the_mean_size": 11.0, "mean_absolute_difference_in_changes_between_members_as_percent_of_their_mean_size": 5.3}, "r²SCAN-D4 against ωB97M-V": {"on_each_member's_sign": {"agree": 4, "disagree": 0}, "on_each_pair's_order": {"agree": 6, "disagree": 0}, "mean_difference": 0.225, "mean_absolute_difference_as_percent_of_the_mean_size": 5.7, "mean_absolute_difference_in_changes_between_members_as_percent_of_their_mean_size": 17.6}, "LC-ωPBE-D3(BJ) against ωB97M-V": {"on_each_member's_sign": {"agree": 4, "disagree": 0}, "on_each_pair's_order": {"agree": 6, "disagree": 0}, "mean_difference": 18.5, "mean_absolute_difference_as_percent_of_the_mean_size": 21.6, "mean_absolute_difference_in_changes_between_members_as_percent_of_their_mean_size": 8.0}, "ωB97M-V in C-PCM against ωB97M-V": {"on_each_member's_sign": {"agree": 4, "disagree": 0}, "on_each_pair's_order": {"agree": 5, "disagree": 0, "too_close_to_tell": 1}, "mean_difference": 8.45, "mean_absolute_difference_as_percent_of_the_mean_size": 9.9, "mean_absolute_difference_in_changes_between_members_as_percent_of_their_mean_size": 4.1}}}, {"quantity": "the path's highest free energy above the separate reactants at 25 °C, in kJ/mol", "methods_and_checks": ["Each cluster is a free molecule, whose name gives the bond that breaks after a dash, or as atoms 1 and 2 of its SMILES, and one step's rate isn't a film's etch rate. The functionals' values are def2-TZVPD single points by PySCF 2.15.1, in SMD water unless another continuum is named, on B3LYP-D4's structures, which a learned potential proposed, and with B3LYP-D4's vibrations. Any CCSD(T) is Psi4 1.11's DLPNO, with MP2's correction to the basis limit and ωB97M-V's solvation. The separate reactants are the cluster alone, and the etchant with its waters, each at 1 mol/L but for water, which is pure. Every method's barrier is along the path whose top is the lowest found by ωB97M-V, though it may start from a minimum beside that path, and every method's highest free energy is on that same path, which needn't be the lowest by the other methods. These calculations missed their check against measurements. ωB97M-V's barriers are 13 kJ/mol (17%) off on average for molecules in water, and order 49 of 53 clearly different pairs rightly, but its differences are about as far off as the measured ones are large. Against films' etch rates it's 27 kJ/mol (30%) off for Si, Ge and their compounds, and 44 (54%) too low for metals' oxides. It orders only 24 of 35 clear pairs of films rightly, and wrongly makes nitride faster than silica in dilute HF, and Ge slower than Si in H₂O₂.", "The etchant's parts start together, and the cost of bringing them together from a dilute bath is left out."], "members": [{"member": "SiF₃–SiH₃", "ωB97M-V": 48.8, "PBE0-D3(BJ)": 59.6, "r²SCAN-D4": 40.4, "LC-ωPBE-D3(BJ)": 69.2, "CCSD(T)": 62.5, "ωB97M-V in C-PCM": 63.0}, {"member": "Si(SiH₃)F₂–SiH₃", "ωB97M-V": 62.5, "PBE0-D3(BJ)": 74.2, "r²SCAN-D4": 63.2, "LC-ωPBE-D3(BJ)": 85.4, "ωB97M-V in C-PCM": 69.3}, {"member": "Si(SiH₃)₂F–SiH₃", "ωB97M-V": 86.3, "PBE0-D3(BJ)": 94.1, "r²SCAN-D4": 82.2, "LC-ωPBE-D3(BJ)": 102.5, "ωB97M-V in C-PCM": 95.9}, {"member": "Si(SiH₃)₃–SiH₃", "ωB97M-V": 135.7, "PBE0-D3(BJ)": 145.7, "r²SCAN-D4": 143.4, "LC-ωPBE-D3(BJ)": 153.3, "ωB97M-V in C-PCM": 143.4}], "agreement": {"margin": 4.0, "all methods": {"on_each_member's_sign": {"agree": 4, "disagree": 0}, "on_each_pair's_order": {"agree": 6, "disagree": 0}}, "PBE0-D3(BJ) against ωB97M-V": {"on_each_member's_sign": {"agree": 4, "disagree": 0}, "on_each_pair's_order": {"agree": 6, "disagree": 0}, "mean_difference": 10.1, "mean_absolute_difference_as_percent_of_the_mean_size": 12.1, "mean_absolute_difference_in_changes_between_members_as_percent_of_their_mean_size": 4.4}, "r²SCAN-D4 against ωB97M-V": {"on_each_member's_sign": {"agree": 4, "disagree": 0}, "on_each_pair's_order": {"agree": 6, "disagree": 0}, "mean_difference": -1.02, "mean_absolute_difference_as_percent_of_the_mean_size": 6.3, "mean_absolute_difference_in_changes_between_members_as_percent_of_their_mean_size": 18.7}, "LC-ωPBE-D3(BJ) against ωB97M-V": {"on_each_member's_sign": {"agree": 4, "disagree": 0}, "on_each_pair's_order": {"agree": 6, "disagree": 0}, "mean_difference": 19.3, "mean_absolute_difference_as_percent_of_the_mean_size": 23.1, "mean_absolute_difference_in_changes_between_members_as_percent_of_their_mean_size": 8.0}, "ωB97M-V in C-PCM against ωB97M-V": {"on_each_member's_sign": {"agree": 4, "disagree": 0}, "on_each_pair's_order": {"agree": 6, "disagree": 0}, "mean_difference": 9.58, "mean_absolute_difference_as_percent_of_the_mean_size": 11.5, "mean_absolute_difference_in_changes_between_members_as_percent_of_their_mean_size": 8.5}}}]}